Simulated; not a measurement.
{"formula": "SrBi3CuS6", "space_group": "Pmc2_1", "property": "phonon spectrum", "method": {"name": "harmonic phonons by finite displacements in r²SCAN", "program": "The DFT code for the forces and phonopy 4.13 for the interpolation, with our own scripts for the force constants and sums", "known_error": "In our tests of r²SCAN on insulators without moments, the highest optical frequency at Γ, without any longitudinal shift, was typically 1.3% from the measured one (91 crystals) and the entropy at 298 K 1.2% (62), with nine in ten within about 6 and 4%, but one soft polar mode was 30% too low."}, "notes": ["The force constants are from frozen waves at 8 distinct wavevectors, on a superlattice that is at least 8 Å across.", "The LO–TO splitting is from Born charges and ε∞ found by perturbation theory with r²SCAN.", "The optical frequencies at Γ are without the shift of the longitudinal modes.", "On a superlattice under 10 Å across the displacements may be off by 5% or more, since it has few of the long waves on which they rest.", "The sums over the modes are given whether or not the crystal survives to each temperature, and leave out anharmonicity and thermal expansion.", "An instability between the calculated wavevectors could be missed, as could a weak one to a uniform strain.", "The Debye temperature is that of a Debye spectrum with the same mean frequency, and can lie far from the usual one, which rests on the sound waves.", "The dispersion's lines are in the reciprocal axes of the conventional cell, and run from Γ up to the wave that doubles the primitive cell. A point with * is interpolated, which is least sure for the lowest branches, and can make a real mode imaginary. At ζ = 0 the longitudinal modes have their shift for that direction. On a superlattice under 10 Å across, a low mode with * can be off by half or more, as one was in our test of HfVGe.", "Wavevectors q are in the reciprocal axes of the conventional cell.", "The vibrations are calculated without spin–orbit coupling, which can shift them with such heavy atoms.", "The remaining notes are on the crystal's structure and ground state.", "The ground state's two gaps alone don't show whether spin–orbit coupling has inverted the bands.", "r²SCAN puts Cu's and Ag's filled d levels too high, so such a compound's gap is typically 0.6 to 1.1 eV too narrow, and can close.", "With spin–orbit coupling a gap in r²SCAN is usually too narrow, unless the bands are inverted, so it needn't be nearer the real one than the gap without."], "values": {"has_imaginary_modes": false, "highest_frequency_cm-1": 300, "optical_frequencies_at_gamma_cm-1": [25, 32, 34, 36, 40, 42, 44, 48, 51, 55, 57, 62, 62, 65, 70, 72, 80, 82, 83, 91, 95, 98, 99, 104, 106, 108, 109, 117, 128, 129, 132, 162, 164, 172, 184, 189, 191, 193, 195, 198, 208, 209, 210, 216, 219, 222, 222, 224, 236, 237, 240, 253, 253, 253, 253, 268, 269, 272, 273, 276, 280, 282, 299], "highest_longitudinal_frequency_at_gamma_cm-1": 300, "frequencies_at_zone_boundary_cm-1": {"q = (1/2, 0, 0)": [18, 25, 43, 46, 47, 49, 52, 52, 52, 59, 59, 60, 66, 68, 79, 79, 87, 87, 87, 92, 92, 100, 101, 105, 107, 107, 111, 115, 125, 126, 134, 138, 148, 149, 166, 166, 173, 185, 188, 193, 193, 195, 206, 207, 208, 211, 220, 220, 223, 224, 229, 229, 234, 238, 240, 241, 249, 253, 264, 268, 271, 274, 274, 282, 296, 299], "q = (0, 0, 1/2)": [19, 19, 24, 24, 36, 36, 38, 38, 43, 43, 45, 45, 54, 54, 63, 63, 67, 67, 75, 75, 87, 87, 88, 88, 97, 97, 109, 109, 111, 111, 123, 123, 131, 131, 162, 162, 181, 181, 193, 193, 193, 193, 203, 203, 209, 209, 221, 221, 223, 223, 236, 236, 244, 244, 253, 253, 254, 254, 265, 265, 272, 272, 283, 283, 296, 296], "q = (1/2, 0, 1/2)": [22, 22, 45, 45, 47, 47, 53, 53, 55, 55, 60, 60, 66, 66, 78, 78, 87, 87, 89, 89, 95, 95, 104, 104, 109, 109, 112, 112, 125, 125, 135, 135, 148, 148, 165, 165, 179, 179, 194, 194, 195, 195, 205, 205, 211, 211, 213, 213, 222, 222, 231, 231, 236, 236, 243, 243, 251, 251, 269, 269, 270, 270, 277, 277, 298, 298], "q = (0, 1/2, 0)": [23, 26, 26, 30, 35, 36, 36, 39, 43, 45, 46, 48, 52, 52, 60, 61, 64, 64, 74, 80, 85, 86, 87, 90, 99, 104, 104, 112, 112, 118, 122, 132, 151, 157, 157, 162, 174, 186, 187, 193, 193, 195, 209, 210, 210, 211, 219, 222, 222, 224, 233, 236, 243, 250, 253, 253, 255, 263, 267, 268, 270, 274, 277, 280, 289, 296], "q = (1/2, 1/2, 0)": [23, 28, 49, 49, 51, 52, 52, 53, 54, 55, 58, 59, 67, 70, 76, 82, 82, 86, 90, 92, 95, 101, 102, 104, 105, 107, 110, 116, 123, 127, 138, 141, 147, 152, 166, 168, 173, 182, 188, 189, 198, 198, 203, 208, 209, 214, 214, 217, 219, 222, 227, 233, 236, 238, 240, 241, 250, 256, 264, 266, 271, 272, 276, 281, 296, 299], "q = (0, 1/2, 1/2)": [26, 26, 27, 27, 32, 32, 36, 36, 45, 45, 50, 50, 54, 54, 61, 61, 67, 67, 71, 71, 85, 85, 90, 90, 106, 106, 107, 107, 109, 109, 129, 129, 150, 150, 160, 160, 180, 180, 193, 193, 194, 194, 201, 201, 210, 210, 221, 221, 223, 223, 233, 233, 248, 248, 252, 252, 253, 253, 267, 267, 269, 269, 287, 287, 293, 293], "q = (1/2, 1/2, 1/2)": [26, 26, 48, 48, 52, 52, 53, 53, 56, 56, 57, 57, 68, 68, 78, 78, 86, 86, 94, 94, 97, 97, 101, 101, 106, 106, 114, 114, 126, 126, 140, 140, 150, 150, 167, 167, 179, 179, 190, 190, 194, 194, 204, 204, 210, 210, 214, 214, 222, 222, 228, 228, 237, 237, 245, 245, 253, 253, 268, 268, 272, 272, 276, 276, 298, 298]}, "dispersion_cm-1": {"(ζ, 0, 0)": {"ζ = 0": [0, 0, 0, 25, 32, 36, 40, 42, 42, 44, 48, 51, 55, 57, 62, 65, 69, 70, 72, 82, 83, 91, 94, 95, 98, 99, 104, 106, 109, 117, 128, 129, 132, 153, 162, 172, 184, 189, 190, 191, 193, 198, 208, 209, 209, 216, 219, 221, 222, 224, 236, 237, 240, 243, 253, 253, 253, 267, 268, 269, 272, 273, 276, 280, 281, 299], "ζ = 1/4*": [25, 30, 38, 40, 46, 49, 49, 52, 57, 58, 62, 64, 65, 67, 76, 77, 82, 83, 85, 87, 91, 92, 96, 98, 105, 110, 119, 119, 122, 122, 139, 145, 165, 166, 171, 176, 180, 182, 186, 195, 195, 200, 203, 208, 210, 212, 214, 218, 219, 222, 226, 228, 232, 234, 240, 247, 253, 259, 265, 266, 266, 275, 276, 280, 283, 287], "ζ = 1/2": [18, 25, 43, 46, 47, 49, 52, 52, 52, 59, 59, 60, 66, 68, 79, 79, 87, 87, 87, 92, 92, 100, 101, 105, 107, 107, 111, 115, 125, 126, 134, 138, 148, 149, 166, 166, 173, 185, 188, 193, 193, 195, 206, 207, 208, 211, 220, 220, 223, 224, 229, 229, 234, 238, 240, 241, 249, 253, 264, 268, 271, 274, 274, 282, 296, 299]}, "(0, ζ, 0)": {"ζ = 0": [0, 0, 0, 25, 32, 34, 37, 40, 42, 44, 48, 54, 55, 57, 61, 62, 65, 72, 74, 80, 82, 84, 94, 98, 99, 100, 104, 106, 108, 114, 124, 129, 132, 162, 164, 172, 172, 189, 191, 193, 195, 198, 200, 209, 210, 216, 218, 222, 222, 224, 232, 237, 239, 251, 253, 253, 253, 264, 268, 269, 272, 275, 276, 281, 281, 300], "ζ = 1/4*": [15, 15, 23, 26, 35, 35, 35, 38, 42, 45, 46, 48, 56, 57, 61, 61, 64, 68, 74, 78, 82, 88, 91, 95, 96, 103, 104, 110, 111, 116, 122, 131, 140, 159, 162, 164, 177, 186, 190, 192, 195, 195, 204, 209, 210, 212, 218, 222, 224, 224, 232, 238, 240, 251, 253, 253, 254, 264, 266, 268, 271, 274, 277, 280, 286, 298], "ζ = 1/2": [23, 26, 26, 30, 35, 36, 36, 39, 43, 45, 46, 48, 52, 52, 60, 61, 64, 64, 74, 80, 85, 86, 87, 90, 99, 104, 104, 112, 112, 118, 122, 132, 151, 157, 157, 162, 174, 186, 187, 193, 193, 195, 209, 210, 210, 211, 219, 222, 222, 224, 233, 236, 243, 250, 253, 253, 255, 263, 267, 268, 270, 274, 277, 280, 289, 296]}, "(0, 0, ζ)": {"ζ = 0": [0, 0, 0, 25, 33, 34, 36, 40, 42, 44, 48, 51, 55, 57, 61, 62, 65, 70, 72, 80, 83, 84, 91, 95, 98, 100, 105, 106, 108, 109, 117, 128, 129, 135, 162, 164, 180, 184, 189, 191, 195, 198, 198, 208, 209, 210, 219, 222, 222, 224, 236, 237, 240, 243, 253, 253, 253, 255, 267, 269, 273, 275, 278, 280, 293, 299], "ζ = 1/4*": [11, 14, 19, 24, 32, 36, 37, 40, 42, 43, 46, 50, 54, 55, 62, 64, 64, 69, 72, 80, 82, 85, 90, 94, 95, 99, 107, 108, 108, 111, 119, 127, 128, 134, 162, 164, 180, 183, 191, 191, 194, 195, 200, 206, 209, 210, 220, 222, 222, 224, 236, 236, 241, 244, 253, 253, 254, 254, 267, 267, 272, 273, 281, 281, 293, 298], "ζ = 1/2": [19, 19, 24, 24, 36, 36, 38, 38, 43, 43, 45, 45, 54, 54, 63, 63, 67, 67, 75, 75, 87, 87, 88, 88, 97, 97, 109, 109, 111, 111, 123, 123, 131, 131, 162, 162, 181, 181, 193, 193, 193, 193, 203, 203, 209, 209, 221, 221, 223, 223, 236, 236, 244, 244, 253, 253, 254, 254, 265, 265, 272, 272, 283, 283, 296, 296]}}, "density_of_states": {"bin_width_cm-1": 20, "percent_of_modes": [0, 5, 12, 8, 10, 7, 4, 3, 5, 7, 10, 8, 6, 9, 4]}, "mean_frequency_cm-1": 153, "mean_frequency_by_element_cm-1": {"Sr": 109, "Bi": 72, "Cu": 102, "S": 210}, "debye_temperature_of_the_mean_frequency_K": 294, "widest_gap_cm-1": 0, "zero_point_energy_meV_per_atom": 28.5, "vibrational_free_energy_meV_per_atom": {"50 K": 27, "100 K": 22, "200 K": -2, "298 K": -36, "600 K": -184, "1000 K": -439}, "vibrational_entropy_J_per_K_mol_atoms": {"50 K": 6.2, "100 K": 15.1, "200 K": 28.8, "298 K": 37.9, "600 K": 54.8, "1000 K": 67.5}, "isochoric_heat_capacity_J_per_K_mol_atoms": {"50 K": 9.2, "100 K": 16.6, "200 K": 22.1, "298 K": 23.6, "600 K": 24.6, "1000 K": 24.8}, "isochoric_specific_heat_at_298_K_J_per_g_K": 0.267, "mean_on_site_force_constant_N_per_m": {"Sr": 70, "Bi": 93, "Cu": 49, "S": 89}, "rms_displacement_along_one_axis_at_298_K_Å": {"Sr": 0.108, "Bi": 0.125, "Cu": 0.139, "S": 0.106}, "rms_displacement_along_one_axis_at_0_K_Å": {"Sr": 0.045, "Bi": 0.039, "Cu": 0.056, "S": 0.054}, "rms_displacement_by_axis_at_298_K_Å": {"Sr": {"a": 0.091, "b": 0.12, "c": 0.112}, "Bi": {"a": 0.111, "b": 0.138, "c": 0.124}, "Cu": {"a": 0.131, "b": 0.157, "c": 0.127}, "S": {"a": 0.1, "b": 0.108, "c": 0.109}}}, "structure": {"cell": {"a": 4.016, "b": 11.135, "c": 11.792}, "sites": [["Sr", "2a", 0, 0.2476, 0], ["Bi", "2a", 0, 0.0758, 0.2981], ["Bi", "2b", 0.5, 0.2147, 0.6665], ["Bi", "2b", 0.5, 0.4356, 0.3346], ["Cu", "2a", 0, 0.4626, 0.5873], ["S", "2a", 0, 0.0534, 0.6059], ["S", "2a", 0, 0.3112, 0.4352], ["S", "2a", 0, 0.3741, 0.7634], ["S", "2b", 0.5, 0.1068, 0.8624], ["S", "2b", 0.5, 0.2014, 0.1964], ["S", "2b", 0.5, 0.4474, 0.031]], "relaxed_in": "r²SCAN", "starting_structure": "a guess, made by putting other elements into another crystal's structure, and relaxing or resizing it with learned potentials"}, "ground_state": {"method": "r²SCAN", "program": "dft", "energy_above_hull_meV_per_atom": 2, "magnetic_order": "none"}, "notes_on_the_results": {"notes": ["The zone's boundary is listed only where a wave doubles the cell. The softest mode there has 96% of its kinetic energy on Bi. Bi moves furthest.", "The spectrum has no gap wider than 6 cm⁻¹."]}, "run_times": {"this_property": ["r²SCAN single point, 179 runs: from 19 s (22 atoms, 96 k-points) to 4.6 min (44 atoms, 48 k-points) on 16 vCPUs, summing to 3.8 h.", "r²SCAN DFPT permittivity and Born charges with their ground state (22 atoms, 60 k-points, 350-point k-mesh for the density and further k-points of its own for the field's response): 6.0 min on 16 vCPUs (Intel Xeon).", "phonopy, phonon spectrum and thermal properties from given force constants (22 atoms): 4 s on 4 vCPUs (AMD EPYC).", "phonopy, phonon density of states from given force constants (22 atoms): 2 s on 4 vCPUs (AMD EPYC).", "phonopy, phonon dispersion from given force constants (22 atoms): 2 s on 4 vCPUs (AMD EPYC).", "Together these used 62 vCPU-hours."]}}